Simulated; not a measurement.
{"series": "Local modes of N_O–v_Al in α-Al₂O₃, by charge", "what_changes": "the charge", "about": "These values are gathered from the members' own records, and the series may have further members that aren't given here. A pair of members is compared in the methods that have both. The methods disagree on it if two put it in opposite orders, each by more than any stated margin, and it's otherwise too close to tell if one is within that margin. Signs are counted likewise. A percentage is null where the mean size is within the margin. Agreement between methods doesn't show that they're right.", "quantities": [{"quantity": "the harmonic wavenumber of the highest local vibrational mode of the defect's light atoms and their neighbours, in cm⁻¹", "methods_and_checks": ["Plane-wave PAW DFT in VASP, by finite displacements, in cells of 64 to 224 sites. Each method relaxes the defect itself, on one fixed lattice. A mode counts as local only outside the host's phonon bands, so a defect with none may still vibrate faster than one whose mode lies in a gap between them. Another method's value is for the mode that is highest in r²SCAN, though it may not be that method's own highest. It's r²SCAN's value times their ratio, which may be from a smaller cell or fewer k-points. A small v is a vacancy. For modes of heavier atoms, r²SCAN passed a check against 45 measured lines in semiconductors, with none in an oxide. It found no mode for one. Its harmonic values of the rest were 2.0% off on average and 9% at worst, and its changes between defects in one host were 8% off, with the right sign in 269 of the 270 that were over 3%. HSE06 was about 2% off, and PBEsol and RPBE 3 to 4% too low."], "members": [{"member": "-3", "note": "In r²SCAN it lies 6% above the host's phonon bands, but so near them that the longest longitudinal optical waves, which the cell lacks, may reach it. The light atom with the largest share is N (71%), which is nearest to Al at 1.83 Å and Al at 1.83 Å.", "r²SCAN": 926.0, "HSE06": 922.0, "PBEsol": 915.0, "RPBE": 927.0}, {"member": "-1", "note": "In r²SCAN it lies 3% above the host's phonon bands, but so near them that the longest longitudinal optical waves, which the cell lacks, may reach it. The light atom with the largest share is N (28%), which is nearest to O at 1.44 Å and Al at 2.00 Å.", "r²SCAN": 905.0, "RPBE": 895.0}, {"member": "+4", "note": "In r²SCAN it lies 82% above the host's phonon bands. The light atom with the largest share is N (63%), which is nearest to O at 1.20 Å and O at 1.28 Å. Its name may not fit its structure.", "r²SCAN": 1598.0, "HSE06": 1704.0, "PBEsol": 1555.0, "RPBE": 1524.0}], "agreement": {"margin": 10.0, "all methods": {"on_each_member's_sign": {"agree": 3, "disagree": 0}, "on_each_pair's_order": {"agree": 3, "disagree": 0}}, "RPBE against r²SCAN": {"on_each_member's_sign": {"agree": 3, "disagree": 0}, "on_each_pair's_order": {"agree": 3, "disagree": 0}, "mean_difference": -27.7, "mean_absolute_difference_as_percent_of_the_mean_size": 2.5, "mean_absolute_difference_in_changes_between_members_as_percent_of_their_mean_size": 10.8}, "HSE06 against r²SCAN": {"on_each_member's_sign": {"agree": 2, "disagree": 0}, "on_each_pair's_order": {"agree": 1, "disagree": 0}, "mean_difference": 51.0, "mean_absolute_difference_as_percent_of_the_mean_size": 4.4, "mean_absolute_difference_in_changes_between_members_as_percent_of_their_mean_size": 16.4}, "PBEsol against r²SCAN": {"on_each_member's_sign": {"agree": 2, "disagree": 0}, "on_each_pair's_order": {"agree": 1, "disagree": 0}, "mean_difference": -27.0, "mean_absolute_difference_as_percent_of_the_mean_size": 2.1, "mean_absolute_difference_in_changes_between_members_as_percent_of_their_mean_size": 4.8}}}]}